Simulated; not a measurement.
{"material": "I4₁md NbAs(001) on Fm-3m SrS(100)", "family": "metals on semiconductors and insulators", "design": {"substrate": "SrS", "film": "NbAs", "fit": 1}, "method": "One abrupt interface between two stoichiometric slabs in vacuum, at 0 K, with the film strained to the substrate. The bulk runs that line the slabs up are on that build too, but HSE06's edges are from an earlier one, and keep the places that they have there against the middle of r²SCAN+rVV10's gap. Indices are on the axes of each space group's standard setting. Each crystal was relaxed beforehand in r²SCAN+rVV10 in VASP. The learned potential PET-MAD ranked its faces and endings, and with D3 chose the arrangement, and but for magnetic metals and some other magnets set the film's thinning and inner displacements and each slab's far face, which DFT holds as they are. On earlier builds of our DFT code (PAW, 480 eV, dipole correction), r²SCAN+rVV10 first relaxed up to 6 Å on each side of the interface, and the same atoms of each slab alone, for up to three pairs of endings. The reported pair is the one that then had the highest work of separation less the cost of its two cuts, which is the potential's less what the bare slabs gain in DFT. The (001) of NbAs is cut with its metal outermost. Wherever its bare slab's outer plane isn't yet wholly of As, the method starts that slab again with its outer bilayer slid and turned over, so that each Nb lies over an atom of As in the next bilayer, and each As over one of Nb. The film is then joined to the substrate again. PET-MAD, with D3, tries 48 placings of the two relaxed slabs as rigid bodies, and r²SCAN+rVV10 relaxes the best. That cell ends 1.10 J/m² below the first, so it's reported, and its positions from the learned potential are that placing's. In the reported joined cell, NbAs's outer plane is wholly of As. The other bare slab is the search's own, and may not be its lowest. Band edges are those of the unstrained bulk crystals in HSE06, plus any spin–orbit shift, lined up by the atoms' potentials in each slab's middle, and followed to the interface along any field there. The spin–orbit shifts of SrS are from r²SCAN in VASP.", "check_against_measurements": {"summary": "The barriers were compared with published measurements on 249 pairs, whatever face was measured and with a pair's two barriers related by its measured gap, and were 0.45 eV off for electrons and 0.53 for holes (root mean square), with the largest misses on wide gaps. Their differences between two substrates under one metal beat predicting none, though for electrons only narrowly without the gaps of over 5 eV, but those between two metals on one substrate didn't: they were 0.44 eV off against 0.38, though 70% of those measured at 0.2 eV or more had the right sign. The works were compared with those of 62 pairs, mostly from liquid drops on ceramics or glass and then raised by 28% (the median by which the solid metals' calculated surface energies exceed their liquids' measured surface tensions), and were 0.76 J/m² too high on average, most of all on nitrides, SiC and diamond, and their differences were worse than predicting none (1.04 against 0.54 J/m²). The dipole is unchecked. Where two metals' barriers were calculated to differ by 0.65 eV or more, the measured difference was typically a third of that, so a ranking of metals is the calculation's, and may not hold in real contacts. The 25 electron barriers that were calculated at 0.6 eV or less, with 1.5 eV or more for holes, were 0.5 eV too low on average. About a fifth of the library was added after this comparison: most of its magnets, ordered alloys and semimetals, every crystal of over 24 atoms, and those with Pr, Nd or a noble gas. Eleven electron barriers with those metals, seven of them Cr's, were then 0.77 eV off, or 0.43 without Cr on BN, which was 2.2 eV too low. Three more were stopped unfinished.", "properties": {"electron barrier": {"bar": "missed, with an error in a change of substrate of 0.63 eV, against a bar of 0.40 and 1.31 for predicting no change", "least_change_taken_as_resolved": "0.65 eV"}, "hole barrier": {"bar": "missed, with an error in a change of substrate of 0.80 eV, against a bar of 0.40 and 1.71 for predicting no change", "least_change_taken_as_resolved": "0.8 eV"}}, "failed": {"a barrier's change between two metals on one substrate": "an error of 0.44 eV, against a bar of 0.40 and 0.38 for predicting no change", "work of separation": "an error in a change of 1.04 J/m², against a bar of 0.45 and 0.54 for predicting no change"}}, "known_limit": "Against measurements of liquid metals on crystals with a gap, this method's works of separation did worse than predicting no change. They are those of ideal, clean faces, and can be many times the measured ones, above all on diamond, SiC and nitrides. Our DFT code often warns that a k-mesh, which is shifted off Γ, lacks the crystal's symmetry. For 107 bulk crystals with that warning, the HSE06 gaps were within 0.1 eV of VASP's. Its effect on the slabs is untested.", "warnings": ["Nothing tests how far the two crystals would react in time, or whether this interface could be grown. Other faces, endings or oxygen contents can give very different values."], "caution": "Some of these results are doubtful; see the notes after them.", "substrate": {"formula": "SrS", "space_group": "Fm-3m", "lattice_lengths_A": [6.025, 6.025, 6.025], "face": "(100)", "cells_in_the_ending": 1, "outer_planes_before_relaxing": "SrS, SrS at 3.0 Å", "on_the_relaxed_bare_face": "each element's outermost atom lies at a depth of 0.0 Å for S and 0.0 Å for Sr", "hse06_gap_eV": 3.42, "r2scan_rvv10_gap_without_spin_orbit_coupling_eV": 2.86, "spin_orbit_coupling_included": true, "bare_ionisation_energy_eV": 5.1, "bare_electron_affinity_eV": 1.68}, "film": {"formula": "NbAs", "space_group": "I4_1md", "lattice_lengths_A": [3.454, 3.454, 11.718], "face": "(001)", "cells_in_the_ending": 1, "outer_planes_before_relaxing": "Nb, As at 1.0 Å, Nb at 2.9 Å", "on_the_relaxed_bare_face": "each element's outermost atom lies at a depth of 0.0 Å for As and 1.1 Å for Nb", "note": "The lattice lengths are the unstrained crystal's, and the bare levels the strained film's.", "bare_work_function_eV": 4.44}, "fit": "8 cells of NbAs(001) on 5 of SrS(100), with [110] along [01-3], in 90.7 Å² and 124 atoms; the film is strained by −2.5% and −2.5% in the plane and +2.8% along its normal", "values": {"electron_barrier_eV": 2.17, "hole_barrier_eV": 1.25, "work_of_separation_J_per_m2": 0.44, "shortest_distance_across_A": 3.27, "interface_dipole_eV": 0.59}, "standard_errors": {}, "definitions": {"electron_barrier_eV": "The substrate's conduction edge less the Fermi level.", "hole_barrier_eV": "The Fermi level less the substrate's valence edge.", "work_of_separation_J_per_m2": "The energy to part the interface into two relaxed slabs, with the film still strained.", "shortest_distance_across_A": "The shortest distance between an atom of the substrate and one of the film.", "interface_dipole_eV": "How far joining raises the film's levels against the substrate's, from where a common vacuum level puts them."}, "search": ["the learned potential PET-MAD, with D3's dispersion, relaxed 32 placings, and has a work of separation of 1.57 J/m² for the first joined cell, against its own bare slabs", "SrS ends, before relaxing and in one cell of its face, in SrS, SrS at 3.0 Å", "NbAs ends, before relaxing and in one cell of its face, in Nb, As at 1.0 Å, Nb at 2.9 Å"], "other_endings": [], "bonding": "shortest distance across 3.27 Å (As–S, the film's atom first); contacts within 1.17 times their covalent radii and 0.7 Å of both atoms' shortest: As–Sr 4.4 per nm² at 3.31–3.47 Å", "structure": {"cell_A": [[4.26, 8.521, 0.0], [-8.521, 4.26, 0.0], [0.0, 0.0, 43.2]], "symbols": "Sr S Sr S Sr S Sr S Sr S Sr S Sr S Sr S Sr S Sr S Sr S Sr S Sr S Sr S Sr S Sr S Sr S Sr S Sr S Sr S Sr S Sr S Sr S Sr S Sr S Sr S Sr S Sr S Sr S Sr S As Nb As Nb As Nb As Nb As Nb As Nb As Nb As Nb As Nb As Nb As Nb As Nb As Nb As Nb As Nb As Nb As Nb As Nb As Nb As Nb As Nb As Nb As Nb As Nb As Nb As Nb As Nb As Nb As Nb As Nb As Nb As Nb", "substrate_atoms": 60, "positions_from_the_learned_potential_A": [[-2.13, 6.39, 7.65], [-4.26, 8.52, 7.61], [-4.26, 4.26, 10.6], [-2.13, 6.39, 10.61], [-2.13, 6.39, 13.62], [-4.26, 4.26, 13.62], [-4.26, 4.26, 16.63], [-2.13, 6.39, 16.63], [-2.13, 6.39, 19.65], [-4.26, 4.26, 19.64], [-4.26, 4.25, 22.6], [-2.13, 6.39, 22.64], [-2.13, 10.65, 7.65], [-8.52, 4.26, 7.61], [-4.26, 8.52, 10.6], [-2.13, 10.65, 10.61], [-2.13, 10.65, 13.62], [-4.26, 8.52, 13.62], [-4.26, 8.52, 16.63], [-2.13, 10.65, 16.63], [-2.13, 10.65, 19.65], [-4.26, 8.52, 19.64], [-4.26, 8.52, 22.6], [-2.13, 10.65, 22.64], [-6.39, 6.39, 7.65], [0.0, 4.26, 7.61], [-8.52, 4.26, 10.6], [-6.39, 6.39, 10.61], [-6.39, 6.39, 13.62], [0.0, 0.0, 13.62], [0.0, 0.0, 16.63], [-6.39, 6.39, 16.63], [-6.39, 6.39, 19.65], [4.26, 8.52, 19.64], [-4.26, 12.77, 22.6], [-6.39, 6.39, 22.64], [2.13, 6.39, 7.65], [0.0, 8.52, 7.61], [0.0, 4.26, 10.6], [2.13, 6.39, 10.61], [2.13, 6.39, 13.62], [0.0, 4.26, 13.62], [0.0, 4.26, 16.63], [2.13, 6.39, 16.63], [2.13, 6.39, 19.65], [-0.0, 4.26, 19.64], [-0.0, 4.26, 22.6], [2.13, 6.39, 22.64], [-2.13, 2.13, 7.65], [-4.26, 4.26, 7.61], [0.0, 8.52, 10.6], [-2.13, 2.13, 10.61], [-2.13, 2.13, 13.62], [0.0, 8.52, 13.62], [0.0, 8.52, 16.63], [-2.13, 2.13, 16.63], [-2.13, 2.13, 19.65], [-0.0, 8.52, 19.64], [-0.0, 8.52, 22.6], [-2.13, 2.13, 22.64], [-5.62, 6.75, 35.59], [0.77, 3.56, 34.6], [-6.16, 8.35, 32.6], [-7.22, 6.22, 31.58], [0.77, 3.55, 29.63], [-5.62, 6.75, 28.62], [-5.62, 6.75, 25.8], [2.9, 7.81, 26.86], [-3.49, 11.01, 35.59], [2.9, 7.82, 34.6], [-4.02, 12.61, 32.6], [-5.09, 10.48, 31.58], [2.9, 7.81, 29.63], [-3.49, 11.01, 28.62], [-1.36, 4.62, 25.8], [-0.3, 6.75, 26.86], [-4.56, 3.55, 35.59], [-6.68, 4.62, 34.6], [-5.09, 5.15, 32.6], [-1.9, 11.54, 31.58], [-6.69, 4.62, 29.63], [-4.56, 3.55, 28.62], [-0.3, 1.42, 25.8], [-4.56, 8.88, 26.86], [-1.36, 4.62, 35.59], [-3.49, 5.69, 34.6], [-1.89, 6.22, 32.6], [-2.96, 4.09, 31.58], [-3.49, 5.68, 29.63], [-1.36, 4.62, 28.62], [1.83, 5.68, 25.8], [-6.69, 4.62, 26.86], [-2.43, 7.82, 35.59], [-4.55, 8.88, 34.6], [-2.96, 9.41, 32.6], [-4.03, 7.28, 31.58], [-4.56, 8.88, 29.63], [-2.43, 7.81, 28.62], [-3.49, 11.01, 25.8], [-3.49, 5.68, 26.86], [0.77, 8.88, 35.59], [-1.36, 9.95, 34.6], [0.24, 10.48, 32.6], [-0.83, 8.35, 31.58], [-1.36, 9.94, 29.63], [0.77, 8.88, 28.62], [-4.56, 3.55, 25.8], [-2.43, 2.49, 26.86], [-0.3, 1.42, 35.59], [-2.42, 2.49, 34.6], [-0.83, 3.02, 32.6], [2.37, 9.41, 31.58], [-2.43, 2.49, 29.63], [-0.3, 1.42, 28.62], [-2.43, 7.81, 25.8], [0.77, 3.55, 26.86], [1.83, 5.68, 35.59], [-0.29, 6.75, 34.6], [1.3, 7.28, 32.6], [0.24, 5.15, 31.58], [-0.3, 6.75, 29.63], [1.83, 5.68, 28.62], [0.77, 8.88, 25.8], [-1.36, 9.94, 26.86]], "relaxed_positions_A": [[-2.13, 6.39, 7.65], [-4.26, 8.52, 7.61], [-4.26, 4.26, 10.6], [-2.13, 6.39, 10.61], [-2.13, 6.39, 13.62], [-4.26, 4.26, 13.62], [-4.26, 4.26, 16.63], [-2.13, 6.39, 16.63], [-2.13, 6.39, 19.63], [-4.26, 4.26, 19.63], [-4.25, 4.26, 22.59], [-2.13, 6.38, 22.6], [-2.13, 10.65, 7.65], [-8.52, 4.26, 7.61], [-4.26, 8.52, 10.6], [-2.13, 10.65, 10.61], [-2.13, 10.65, 13.62], [-4.26, 8.52, 13.62], [-4.26, 8.52, 16.63], [-2.13, 10.65, 16.63], [-2.13, 10.65, 19.64], [-4.26, 8.52, 19.65], [-4.25, 8.51, 22.64], [-2.11, 10.63, 22.62], [-6.39, 6.39, 7.65], [0.0, 4.26, 7.61], [-8.52, 4.26, 10.6], [-6.39, 6.39, 10.61], [-6.39, 6.39, 13.62], [0.0, 0.0, 13.62], [0.0, 0.0, 16.63], [-6.39, 6.39, 16.63], [-6.39, 6.39, 19.63], [4.26, 8.52, 19.65], [-4.26, 12.77, 22.65], [-6.4, 6.38, 22.61], [2.13, 6.39, 7.65], [0.0, 8.52, 7.61], [0.0, 4.26, 10.6], [2.13, 6.39, 10.61], [2.13, 6.39, 13.62], [0.0, 4.26, 13.62], [0.0, 4.26, 16.63], [2.13, 6.39, 16.63], [2.13, 6.39, 19.64], [-0.0, 4.26, 19.65], [-0.0, 4.25, 22.63], [2.14, 6.39, 22.62], [-2.13, 2.13, 7.65], [-4.26, 4.26, 7.61], [0.0, 8.52, 10.6], [-2.13, 2.13, 10.61], [-2.13, 2.13, 13.62], [0.0, 8.52, 13.62], [0.0, 8.52, 16.63], [-2.13, 2.13, 16.63], [-2.13, 2.13, 19.65], [0.0, 8.52, 19.63], [-0.01, 8.52, 22.6], [-2.14, 2.13, 22.65], [-5.62, 6.75, 35.6], [0.77, 3.55, 34.61], [-6.16, 8.34, 32.61], [-7.22, 6.22, 31.59], [0.76, 3.55, 29.63], [-5.62, 6.75, 28.64], [-5.63, 6.75, 25.8], [2.9, 7.81, 26.86], [-3.49, 11.01, 35.6], [2.9, 7.81, 34.61], [-4.03, 12.6, 32.61], [-5.09, 10.48, 31.59], [2.9, 7.81, 29.63], [-3.49, 11.01, 28.63], [-1.37, 4.63, 25.79], [-0.29, 6.74, 26.86], [-4.56, 3.55, 35.6], [-6.68, 4.62, 34.61], [-5.09, 5.15, 32.61], [-1.9, 11.54, 31.59], [-6.69, 4.62, 29.64], [-4.56, 3.55, 28.63], [-0.29, 1.43, 25.79], [-4.56, 8.88, 26.87], [-1.36, 4.62, 35.6], [-3.49, 5.68, 34.61], [-1.89, 6.21, 32.61], [-2.96, 4.09, 31.59], [-3.49, 5.68, 29.63], [-1.36, 4.62, 28.62], [1.84, 5.68, 25.8], [-6.69, 4.62, 26.86], [-2.43, 7.81, 35.6], [-4.55, 8.88, 34.61], [-2.96, 9.41, 32.61], [-4.03, 7.28, 31.59], [-4.55, 8.88, 29.63], [-2.43, 7.81, 28.63], [-3.5, 11.0, 25.78], [-3.5, 5.69, 26.86], [0.77, 8.88, 35.6], [-1.36, 9.94, 34.61], [0.24, 10.47, 32.61], [-0.83, 8.35, 31.59], [-1.36, 9.94, 29.63], [0.77, 8.88, 28.63], [-4.57, 3.55, 25.81], [-2.42, 2.49, 26.83], [-0.3, 1.42, 35.6], [-2.42, 2.49, 34.61], [-0.83, 3.02, 32.61], [2.37, 9.41, 31.59], [-2.43, 2.49, 29.63], [-0.3, 1.42, 28.63], [-2.43, 7.81, 25.79], [0.77, 3.55, 26.86], [1.83, 5.68, 35.6], [-0.29, 6.75, 34.61], [1.3, 7.28, 32.61], [0.24, 5.15, 31.59], [-0.3, 6.75, 29.64], [1.83, 5.68, 28.64], [0.78, 8.87, 25.8], [-1.37, 9.94, 26.84]], "largest_force_eV_per_A": 0.048}, "notes_on_the_results": {"warnings": ["The joined cell has rearranged, moving an atom of Nb in NbAs by 2.1 Å, and another search could end elsewhere.", "Alone, the slab of NbAs has rearranged, moving an atom of Nb by 2.1 Å, much as in the joined cell. Its bare levels are that slab's, and the work is measured against it.", "The new slab is one more start, and not a search of the face's reconstructions, and the second joined cell is one more placing. A lower joined cell would have a higher work, and could have another line-up and dipole. The comparison with measurements had each search's own bare slabs and joined cell, so it doesn't test a work that is found this way."]}, "run_times": ["structure search with the learned potential PET-MAD and D3 (124 atoms): 105 s on 16 vCPUs (Intel Xeon).", "r²SCAN+rVV10 potentials and edges of a bulk crystal in our DFT code (2 atoms): 4 s on 16 vCPUs (AMD EPYC).", "HSE06 band edges of a bulk crystal in our DFT code (2 atoms): 4 s on 16 vCPUs (AMD EPYC).", "r²SCAN+rVV10 relaxation of a slab in our DFT code, 3 runs (60 to 124 atoms): 22 to 334 s each on 16 vCPUs (AMD EPYC, Intel Xeon).", "r²SCAN+rVV10 single point of a slab in our DFT code, 3 runs (60 to 124 atoms): 88 to 627 s each on 16 vCPUs (AMD EPYC, Intel Xeon).", "r²SCAN+rVV10 single point of a slab in our DFT code, 2 runs (124 atoms): 146 to 148 s each on 16 vCPUs (AMD EPYC).", "r²SCAN+rVV10 single point of a slab in our DFT code, 3 runs (60 to 64 atoms): 26 to 95 s each on 8 vCPUs (AMD EPYC).", "potentials and band edges of a bulk crystal in our DFT code, in r²SCAN+rVV10 (2 atoms): 3 s on 16 vCPUs (AMD EPYC).", "r²SCAN+rVV10 relaxation of a slab in our DFT code (64 atoms): 108 s on 8 vCPUs (AMD EPYC).", "search of a film's placings with the learned potential PET-MAD and D3 (124 atoms): 53 s on 16 vCPUs (AMD EPYC).", "r²SCAN+rVV10 relaxation of a slab in our DFT code (124 atoms): 108 s on 16 vCPUs (AMD EPYC).", "HSE06 band edges of SrS, at listed points and over the zone, in our DFT code (2 atoms): 5 s on 16 vCPUs (AMD EPYC)."]}